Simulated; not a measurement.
{"formula": "AgB4O6F", "space_group": "C2", "property": "infrared spectrum", "method": {"name": "r²SCAN, from the harmonic vibrations at Γ and the Born charges", "program": "dft", "known_error": "In our tests of r²SCAN on 200 measured infrared and Raman lines of 41 crystals, half of the frequencies were within 1.6% and nine in ten within 7%, soft ones worst, but no intensity was compared with a measurement."}, "notes": ["By symmetry, the optical modes are 35A + 34B, seen in both Raman and infrared spectra.", "Only a few kinds of bond are examined in naming a mode's motion, so it may also stretch others.", "The lines are at their harmonic, transverse frequencies. Stability away from Γ wasn't calculated. Intensities are areas, averaged over directions and for a mole of the formula as it's written. A relative one has the largest as 100. Brackets give the direction of the field that is absorbed. Only the main shares of the kinetic energy are given.", "The remaining notes are on the crystal's structure and ground state.", "r²SCAN puts Cu's and Ag's filled d levels too high, so such a compound's gap is typically 0.8 to 1.5 eV too narrow, and can close."], "values": {"infrared_active_lines": 69, "strongest_line_cm-1": 1245, "its_intensity_km_per_mol": 3126, "total_intensity_km_per_mol": 10452, "highest_polar_longitudinal_frequency_cm-1": 1550, "lines": [{"frequency_cm-1": 37, "symmetry": "A (∥ b)", "relative_intensity": 0, "raman_active": true, "kinetic_energy": "Ag 52%, O 33%"}, {"frequency_cm-1": 37, "symmetry": "B (⊥ b)", "relative_intensity": 0, "raman_active": true, "kinetic_energy": "Ag 50%, O 30%"}, {"frequency_cm-1": 47, "symmetry": "A (∥ b)", "relative_intensity": 0, "raman_active": true, "kinetic_energy": "Ag 89%"}, {"frequency_cm-1": 57, "symmetry": "B (⊥ b)", "relative_intensity": 0, "raman_active": true, "kinetic_energy": "Ag 52%, O 30%"}, {"frequency_cm-1": 79, "symmetry": "B (⊥ b)", "relative_intensity": 0, "raman_active": true, "kinetic_energy": "F 45%, O 41%"}, {"frequency_cm-1": 79, "symmetry": "A (∥ b)", "relative_intensity": 0, "raman_active": true, "kinetic_energy": "F 45%, O 40%"}, {"frequency_cm-1": 87, "symmetry": "A (∥ b)", "relative_intensity": 0, "raman_active": true, "kinetic_energy": "O 52%, F 36%"}, {"frequency_cm-1": 89, "symmetry": "B (⊥ b)", "relative_intensity": 0, "raman_active": true, "kinetic_energy": "O 47%, F 37%"}, {"frequency_cm-1": 108, "symmetry": "A (∥ b)", "relative_intensity": 0, "raman_active": true, "kinetic_energy": "Ag 47%, O 37%"}, {"frequency_cm-1": 109, "symmetry": "B (⊥ b)", "relative_intensity": 1, "raman_active": true, "kinetic_energy": "Ag 53%, O 28%"}, {"frequency_cm-1": 112, "symmetry": "A (∥ b)", "relative_intensity": 0, "raman_active": true, "kinetic_energy": "O 37%, Ag 29%, F 20%"}, {"frequency_cm-1": 118, "symmetry": "A (∥ b)", "relative_intensity": 0, "raman_active": true, "kinetic_energy": "O 48%, Ag 29%, B 19%"}, {"frequency_cm-1": 126, "symmetry": "B (⊥ b)", "relative_intensity": 0, "raman_active": true, "kinetic_energy": "Ag 44%, O 37%"}, {"frequency_cm-1": 145, "symmetry": "A (∥ b)", "relative_intensity": 0, "raman_active": true, "kinetic_energy": "O 71%"}, {"frequency_cm-1": 155, "symmetry": "B (⊥ b)", "relative_intensity": 0, "raman_active": true, "kinetic_energy": "O 74%"}, {"frequency_cm-1": 184, "symmetry": "B (⊥ b)", "relative_intensity": 0, "raman_active": true, "kinetic_energy": "O 90%"}, {"frequency_cm-1": 187, "symmetry": "A (∥ b)", "relative_intensity": 0, "raman_active": true, "kinetic_energy": "O 85%"}, {"frequency_cm-1": 197, "symmetry": "B (⊥ b)", "relative_intensity": 0, "raman_active": true, "kinetic_energy": "O 87%"}, {"frequency_cm-1": 202, "symmetry": "A (∥ b)", "relative_intensity": 0, "raman_active": true, "kinetic_energy": "O 86%"}, {"frequency_cm-1": 312, "symmetry": "A (∥ b)", "relative_intensity": 0, "raman_active": true, "kinetic_energy": "O 69%, B 17%"}, {"frequency_cm-1": 313, "symmetry": "B (⊥ b)", "relative_intensity": 0, "raman_active": true, "kinetic_energy": "O 69%, B 16%, F 15%"}, {"frequency_cm-1": 343, "symmetry": "B (⊥ b)", "relative_intensity": 0, "raman_active": true, "kinetic_energy": "O 63%, F 28%"}, {"frequency_cm-1": 347, "symmetry": "A (∥ b)", "relative_intensity": 0, "raman_active": true, "kinetic_energy": "O 65%, F 26%"}, {"frequency_cm-1": 404, "symmetry": "B (⊥ b)", "relative_intensity": 0, "raman_active": true, "kinetic_energy": "O 76%, B 16%"}, {"frequency_cm-1": 405, "symmetry": "A (∥ b)", "relative_intensity": 0, "raman_active": true, "kinetic_energy": "O 77%, B 16%"}, {"frequency_cm-1": 431, "symmetry": "B (⊥ b)", "relative_intensity": 0, "raman_active": true, "kinetic_energy": "O 78%"}, {"frequency_cm-1": 432, "symmetry": "A (∥ b)", "relative_intensity": 0, "raman_active": true, "kinetic_energy": "O 77%, B 15%"}, {"frequency_cm-1": 446, "symmetry": "A (∥ b)", "relative_intensity": 0, "raman_active": true, "kinetic_energy": "O 76%"}, {"frequency_cm-1": 448, "symmetry": "B (⊥ b)", "relative_intensity": 0, "raman_active": true, "kinetic_energy": "O 76%"}, {"frequency_cm-1": 539, "symmetry": "A (∥ b)", "relative_intensity": 0, "raman_active": true, "kinetic_energy": "F 44%, O 40%, B 16%"}, {"frequency_cm-1": 541, "symmetry": "B (⊥ b)", "relative_intensity": 0, "raman_active": true, "kinetic_energy": "F 45%, O 39%, B 16%"}, {"frequency_cm-1": 588, "symmetry": "A (∥ b)", "relative_intensity": 0, "raman_active": true, "kinetic_energy": "O 64%, B 36%"}, {"frequency_cm-1": 589, "symmetry": "B (⊥ b)", "relative_intensity": 1, "raman_active": true, "kinetic_energy": "O 66%, B 34%"}, {"frequency_cm-1": 606, "symmetry": "B (⊥ b)", "relative_intensity": 3, "raman_active": true, "kinetic_energy": "O 62%, B 33%"}, {"frequency_cm-1": 606, "symmetry": "A (∥ b)", "relative_intensity": 0, "raman_active": true, "kinetic_energy": "O 63%, B 32%"}, {"frequency_cm-1": 616, "symmetry": "A (∥ b)", "relative_intensity": 1, "raman_active": true, "kinetic_energy": "O 50%, B 47%"}, {"frequency_cm-1": 620, "symmetry": "B (⊥ b)", "relative_intensity": 0, "raman_active": true, "kinetic_energy": "O 52%, B 45%"}, {"frequency_cm-1": 648, "symmetry": "B (⊥ b)", "relative_intensity": 1, "raman_active": true, "kinetic_energy": "B 68%, O 31%"}, {"frequency_cm-1": 660, "symmetry": "A (∥ b)", "relative_intensity": 0, "raman_active": true, "kinetic_energy": "B 74%, O 26%"}, {"frequency_cm-1": 673, "symmetry": "A (∥ b)", "relative_intensity": 0, "raman_active": true, "kinetic_energy": "B 56%, O 41%"}, {"frequency_cm-1": 681, "symmetry": "B (⊥ b)", "relative_intensity": 3, "raman_active": true, "kinetic_energy": "B 65%, O 32%"}, {"frequency_cm-1": 699, "symmetry": "B (⊥ b)", "relative_intensity": 10, "raman_active": true, "kinetic_energy": "B 65%, O 35%"}, {"frequency_cm-1": 718, "symmetry": "A (∥ b)", "relative_intensity": 0, "raman_active": true, "kinetic_energy": "B 63%, O 35%"}, {"frequency_cm-1": 763, "symmetry": "B (⊥ b)", "relative_intensity": 1, "raman_active": true, "kinetic_energy": "O 92%"}, {"frequency_cm-1": 765, "symmetry": "A (∥ b)", "relative_intensity": 0, "raman_active": true, "kinetic_energy": "O 89%"}, {"frequency_cm-1": 866, "symmetry": "A (∥ b)", "relative_intensity": 0, "raman_active": true, "kinetic_energy": "O 70%, B 22%"}, {"frequency_cm-1": 868, "symmetry": "B (⊥ b)", "relative_intensity": 2, "raman_active": true, "kinetic_energy": "O 69%, B 21%"}, {"frequency_cm-1": 903, "symmetry": "B (⊥ b)", "relative_intensity": 2, "raman_active": true, "kinetic_energy": "B 50%, O 49%", "motion": "stretches B–O"}, {"frequency_cm-1": 909, "symmetry": "A (∥ b)", "relative_intensity": 9, "raman_active": true, "kinetic_energy": "O 52%, B 47%", "motion": "stretches B–O"}, {"frequency_cm-1": 931, "symmetry": "B (⊥ b)", "relative_intensity": 14, "raman_active": true, "kinetic_energy": "O 52%, B 47%"}, {"frequency_cm-1": 933, "symmetry": "A (∥ b)", "relative_intensity": 0, "raman_active": true, "kinetic_energy": "O 52%, B 47%"}, {"frequency_cm-1": 1003, "symmetry": "B (⊥ b)", "relative_intensity": 8, "raman_active": true, "kinetic_energy": "B 51%, O 45%", "motion": "stretches B–O"}, {"frequency_cm-1": 1008, "symmetry": "A (∥ b)", "relative_intensity": 11, "raman_active": true, "kinetic_energy": "B 52%, O 45%", "motion": "stretches B–O"}, {"frequency_cm-1": 1017, "symmetry": "B (⊥ b)", "relative_intensity": 13, "raman_active": true, "kinetic_energy": "B 60%, O 32%", "motion": "stretches B–O and B–F"}, {"frequency_cm-1": 1022, "symmetry": "A (∥ b)", "relative_intensity": 7, "raman_active": true, "kinetic_energy": "B 63%, O 29%", "motion": "stretches B–F and B–O"}, {"frequency_cm-1": 1080, "symmetry": "B (⊥ b)", "relative_intensity": 30, "raman_active": true, "kinetic_energy": "O 50%, B 49%", "motion": "stretches B–O"}, {"frequency_cm-1": 1083, "symmetry": "A (∥ b)", "relative_intensity": 1, "raman_active": true, "kinetic_energy": "O 52%, B 48%", "motion": "stretches B–O"}, {"frequency_cm-1": 1245, "symmetry": "A (∥ b)", "relative_intensity": 100, "raman_active": true, "kinetic_energy": "B 58%, O 42%", "motion": "stretches B–O"}, {"frequency_cm-1": 1246, "symmetry": "B (⊥ b)", "relative_intensity": 0, "raman_active": true, "kinetic_energy": "B 58%, O 42%", "motion": "stretches B–O"}, {"frequency_cm-1": 1336, "symmetry": "B (⊥ b)", "relative_intensity": 15, "raman_active": true, "kinetic_energy": "B 60%, O 40%", "motion": "stretches B–O"}, {"frequency_cm-1": 1339, "symmetry": "A (∥ b)", "relative_intensity": 0, "raman_active": true, "kinetic_energy": "B 63%, O 37%", "motion": "stretches B–O"}, {"frequency_cm-1": 1367, "symmetry": "A (∥ b)", "relative_intensity": 2, "raman_active": true, "kinetic_energy": "B 75%, O 25%", "motion": "stretches B–O"}, {"frequency_cm-1": 1368, "symmetry": "B (⊥ b)", "relative_intensity": 57, "raman_active": true, "kinetic_energy": "B 78%, O 22%", "motion": "stretches B–O"}, {"frequency_cm-1": 1375, "symmetry": "A (∥ b)", "relative_intensity": 4, "raman_active": true, "kinetic_energy": "B 78%, O 22%", "motion": "stretches B–O"}, {"frequency_cm-1": 1380, "symmetry": "B (⊥ b)", "relative_intensity": 9, "raman_active": true, "kinetic_energy": "B 77%, O 23%", "motion": "stretches B–O"}, {"frequency_cm-1": 1413, "symmetry": "A (∥ b)", "relative_intensity": 5, "raman_active": true, "kinetic_energy": "B 61%, O 38%", "motion": "stretches B–O"}, {"frequency_cm-1": 1436, "symmetry": "B (⊥ b)", "relative_intensity": 3, "raman_active": true, "kinetic_energy": "B 62%, O 38%", "motion": "stretches B–O"}, {"frequency_cm-1": 1473, "symmetry": "B (⊥ b)", "relative_intensity": 12, "raman_active": true, "kinetic_energy": "B 69%, O 31%", "motion": "stretches B–O"}, {"frequency_cm-1": 1479, "symmetry": "A (∥ b)", "relative_intensity": 1, "raman_active": true, "kinetic_energy": "B 69%, O 31%", "motion": "stretches B–O"}]}, "structure": {"cell": {"a": 11.402, "b": 6.558, "c": 7.847, "beta": 109.31}, "sites": [["Ag", "4c", 0.1473, 0, 0.2229], ["B", "4c", 0.0604, 0.3124, 0.8246], ["B", "4c", 0.0968, 0.6654, 0.7868], ["B", "4c", 0.12, 0.5416, 0.2919], ["B", "4c", 0.1935, 0.0142, 0.8103], ["O", "4c", 0.0259, 0.7049, 0.2621], ["O", "4c", 0.0622, 0.3484, 0.2103], ["O", "4c", 0.0995, 0.1132, 0.8526], ["O", "4c", 0.1419, 0.468, 0.8283], ["O", "4c", 0.1873, 0.8058, 0.7982], ["O", "4c", 0.2127, 0.617, 0.2182], ["F", "4c", 0.1742, 0.5094, 0.4796]], "relaxed_in": "r²SCAN", "starting_structure": "a guess, made by putting other elements into another crystal's structure, and relaxing or resizing it with learned potentials"}, "ground_state": {"method": "r²SCAN", "program": "dft", "energy_above_hull_meV_per_atom": 1, "magnetic_order": "none"}, "notes_on_the_results": {"notes": ["The Born charges, as means over directions and each element's atoms, are 1.39 for Ag, 2.32 for B, −1.60 for O and −1.05 for F. A line's dipole needn't follow from the mean Born charges, since their principal values run from 1.02 to 1.61 for Ag, from 0.83 to 3.15 for B, from −3.03 to −0.61 for O and from −1.84 to −0.59 for F."]}, "run_times": {"this_property": ["r²SCAN DFPT Γ-point phonons, permittivity and Born charges with their ground state (24 atoms, 30 k-points, further k-points of its own for the field's response): 52 s on 16 vCPUs (AMD EPYC)."]}}